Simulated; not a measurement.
{"property": "how strain changes a point defect's energies", "host": "silicon", "formula": "Si", "defect": "Sb on a site of Si paired with a vacancy of Si", "symbol": "Sb_Si–v_Si", "method": "Plane-wave PAW DFT, in a supercell of 256 sites with one k-point away from Γ, Gaussian smearing of 0.01 eV and no symmetry, at 0 K and without vibrations, dispersion or spin–orbit coupling. Each charge starts from its own lowest site, structure and spin, which a search of many sites, rebonded shapes and random moves had found in r²SCAN and HSE06, without strain and with an older build. Other low shapes or spins were tried again here, and any that came lower was taken. HSE06 relaxed the atoms to 0.005 eV/Å without strain, and to 0.01 at each strain of the series. DD-r²SCAN and r²SCAN each moved the atoms again, without strain. Each method has its own lattice and elastic constants, and its cutoff's middle is 390 eV in HSE06, 450 eV in DD-r²SCAN and 450 eV in r²SCAN. DD-r²SCAN is a dielectric-dependent global hybrid on r²SCAN, whose 8.5% of exact exchange is the inverse of r²SCAN's optical permittivity. G₀W₀ gives only the slope of the host's gap, on r²SCAN's orbitals and lattice and among 6×6×6 k-points, and warned that its gap or screening isn't converged. Each relaxed cell was searched for lower electronic states, with an open shell's net spin held. A strained one starts from the unstrained structure and magnetic order, so another form may come lower under strain. Dipoles come from the stress less the perfect supercell's, averaged over the defect's own symmetry. Charged formation energies have Kumagai and Oba's correction, with r²SCAN's static permittivity and its slope in the strain. Their dipoles take the band edge's own slope, in place of the program's estimated offset.", "known_error": "Against measurements, and as a share of their mean size, HSE06 missed the volumes of 12 dopants in Si, Ge, GaAs and diamond by 20% on average, the pressure shifts of 16 levels in Si, Ge, GaAs and InP by 19%, and the traceless dipoles of 6 defects in Si and diamond by 26%, with every clear sign right. Most of those levels' shifts are largely the band's own. No other host was checked, and so no oxide or nitride.", "definitions": "Strain and stress are positive in tension. The conventional cell's a lies along x and its b in the plane of x and y, and tensors are listed as xx, yy, zz, yz, xz and xy. The elastic dipole is minus the formation energy's slope in the strain, with the atoms' chemical potentials fixed. The relaxation volume is that energy's slope in the pressure, where 1 Å³ is 6.24 meV/GPa. It's the crystal's change of volume at a fixed number of sites. An atom's listed neighbours are only its nearest, and may leave out bonds that are over about a tenth longer. So these volumes and the series leave out the new site that a vacancy's atom may take elsewhere, which its formation volume and enthalpy would include. A charged defect's values depend on where its electrons go, and have the Fermi level tied to the valence band's top unless they name the conduction band. Where a strain splits either edge, dipoles and slopes take its mean, while the series takes the highest valence state and the lowest conduction one. Under biaxial strain the crystal is a film on the named plane with a free face, and under uniaxial stress a bar along the named direction with free sides, both by linear elasticity. Slopes are for the printed orientation under each equivalent plane or direction. The series takes at each sign the one that lowers the energy most, as if the defect could turn. Each charge is oriented and turned by itself, so the difference of two charges' printed slopes needn't be a level's.", "notes": ["At the charge +1: Another spin lay close in the search, so the spin is uncertain.", "At the charge 0: Another spin lay close in the search, so the spin is uncertain.", "At the charge -1: Another spin lay close in the search, so the spin is uncertain.", "By the search it can also take the charge -2, at which it wasn't strained.", "In HSE06 a first series tipped the charge +1 into a form that is 0.04 eV lower even without strain, and all its values are for that form.", "At a biaxial strain of -2% in HSE06, the charge +1 may have changed its form, as an atom moved 0.35 Å."], "host_crystal": {"space_group": "Fd-3m", "a_b_c_Å": {"HSE06": [5.439, 5.439, 5.439], "DD-r²SCAN": [5.438, 5.438, 5.438], "r²SCAN": [5.444, 5.444, 5.444]}, "volume_per_atom_Å3": {"HSE06": 20.11, "DD-r²SCAN": 20.1, "r²SCAN": 20.17}, "bulk_modulus_GPa": {"HSE06": 98, "DD-r²SCAN": 99, "r²SCAN": 97}, "elastic_constants_in_HSE06_GPa": {"C11": 169, "C12": 63, "C44": 81}, "band_gap_eV": {"HSE06": 1.14, "DD-r²SCAN": 1.13, "r²SCAN": 0.77}, "gap_under_pressure_meV_per_GPa": {"HSE06": -17.8, "DD-r²SCAN": -17.0, "r²SCAN": -17.7, "G₀W₀": -15.4}, "dipole_to_add_per_unit_charge_for_the_conduction_band_in_HSE06_eV": [-1.7, -1.7, -1.7, 0.0, 0.0, 0.0]}, "states": [{"charge": 1, "net_spin_μB": 0, "structure_in_HSE06": {"point_group_within_0.04_Å": "m", "in_words": "One Sb has 3 Si at 2.56 to 2.62 Å, and lies 0.36 Å from a site of Si, which in the perfect crystal has 4 neighbours at a mean 2.35 Å. A site of Si, which in the perfect crystal has 4 neighbours at a mean 2.35 Å, is empty, with 1 Sb at 2.03 Å, 2 Si at 2.05 Å and 1 Si at 2.58 Å from its middle. The host's other largest moves are Si by 0.44 Å and Si by 0.44 Å.", "nearest_atoms_Å": ["Sb -0.56 0.56 0.64", "Si -0.46 -1.64 -2.05", "Si 1.64 0.46 -2.05", "Si -2.24 -0.59 2.19", "Si 0.59 2.24 2.19", "Si 2.02 -2.02 0.89", "Si -2.17 2.17 -0.66"]}, "Bader_charges_and_volumes_in_HSE06": "Sb -0.21 e and 31.4 Å³", "elastic_dipole_eV": {"HSE06": [-8.2, -8.2, 5.0, 2.4, -2.4, -5.3], "DD-r²SCAN": [-7.2, -7.2, 5.5, 2.6, -2.6, -4.5], "r²SCAN": [-6.3, -6.3, 5.0, 2.8, -2.8, -3.8]}, "relaxation_volume_Å3": {"HSE06": -6.2, "DD-r²SCAN": -4.8, "r²SCAN": -4.2}, "relaxation_volume_with_the_Fermi_level_at_the_conduction_band_Å3": {"HSE06": -9.1, "DD-r²SCAN": -7.5, "r²SCAN": -7.1}, "slopes_of_the_formation_energy": {"meV_per_%_of_biaxial_strain": {"(0 0 1)": {"HSE06": 201, "DD-r²SCAN": 184, "r²SCAN": 164}, "(0 1 0), (1 0 0)": {"HSE06": -29, "DD-r²SCAN": -36, "r²SCAN": -33}}, "meV_per_%_of_strain_under_uniaxial_stress": {"[1 1 0]": {"HSE06": 150, "DD-r²SCAN": 134, "r²SCAN": 117}, "[1 -1 0]": {"HSE06": 38, "DD-r²SCAN": 38, "r²SCAN": 36}, "[1 0 -1], [0 1 1]": {"HSE06": -39, "DD-r²SCAN": -45, "r²SCAN": -46}, "[1 0 1], [0 1 -1]": {"HSE06": 12, "DD-r²SCAN": 11, "r²SCAN": 15}}}}, {"charge": 0, "net_spin_μB": 1, "structure_in_HSE06": {"point_group_within_0.04_Å": "m", "in_words": "One Sb has 3 Si at 2.56 to 2.59 Å, and lies 0.33 Å from a site of Si, which in the perfect crystal has 4 neighbours at a mean 2.35 Å. A site of Si, which in the perfect crystal has 4 neighbours at a mean 2.35 Å, is empty, with 2 Si at 2.01 Å, 1 Sb at 2.04 Å and 1 Si at 2.38 Å from its middle. The host's other largest moves are Si by 0.48 Å, Si by 0.48 Å, Si by 0.30 Å and Si by 0.30 Å. The largest moments, in μB, are 0.44 on Si.", "nearest_atoms_Å": ["Sb 0.61 0.57 -0.57", "Si -2.01 0.42 1.62", "Si -2.01 -1.62 -0.42", "Si 0.78 -1.94 1.94", "Si 2.21 -0.60 -2.21", "Si 2.21 2.21 0.60", "Si -0.63 2.18 -2.18", "Si -0.64 -3.08 -1.93", "Si -0.64 1.93 3.08"]}, "Bader_charges_and_volumes_in_HSE06": "Sb -0.17 e and 30.5 Å³", "elastic_dipole_eV": {"HSE06": [2.4, -9.1, -9.1, -8.6, -1.1, 1.1], "DD-r²SCAN": [3.2, -8.0, -8.0, -8.3, -1.0, 1.0], "r²SCAN": [3.2, -7.5, -7.5, -7.7, -1.0, 1.0]}, "relaxation_volume_Å3": {"HSE06": -8.6, "DD-r²SCAN": -6.9, "r²SCAN": -6.5}, "slopes_of_the_formation_energy": {"meV_per_%_of_biaxial_strain": {"(0 0 1), (0 1 0)": {"HSE06": 0, "DD-r²SCAN": -11, "r²SCAN": -11}, "(1 0 0)": {"HSE06": 199, "DD-r²SCAN": 183, "r²SCAN": 173}}, "meV_per_%_of_strain_under_uniaxial_stress": {"[1 1 0], [1 0 -1]": {"HSE06": -12, "DD-r²SCAN": -16, "r²SCAN": -16}, "[1 -1 0], [1 0 1]": {"HSE06": 11, "DD-r²SCAN": 6, "r²SCAN": 5}, "[0 1 1]": {"HSE06": 185, "DD-r²SCAN": 174, "r²SCAN": 163}, "[0 1 -1]": {"HSE06": 1, "DD-r²SCAN": -3, "r²SCAN": 0}}}}, {"charge": -1, "net_spin_μB": 0, "structure_in_HSE06": {"point_group_within_0.04_Å": "-3m", "in_words": "One Sb lies between the sites, with 6 Si at 2.81 Å. A site of Si, which in the perfect crystal has 4 neighbours at a mean 2.35 Å, is empty, with 3 Si at 2.27 Å from its middle. A second has the same distances.", "nearest_atoms_Å": ["Sb 0.00 0.00 0.00", "Si -1.92 -0.76 1.92", "Si 1.92 0.76 -1.92", "Si -1.92 1.92 -0.76", "Si 1.92 -1.92 0.76", "Si 0.76 1.92 1.92", "Si -0.76 -1.92 -1.92"]}, "Bader_charges_and_volumes_in_HSE06": "Sb +0.29 e and 25.6 Å³", "elastic_dipole_eV": {"HSE06": [-7.3, -7.3, -7.3, -7.6, 7.6, 7.6], "DD-r²SCAN": [-6.9, -6.9, -6.9, -7.7, 7.7, 7.7], "r²SCAN": [-6.6, -6.6, -6.6, -7.5, 7.5, 7.5]}, "relaxation_volume_Å3": {"HSE06": -12.0, "DD-r²SCAN": -11.2, "r²SCAN": -10.9}, "relaxation_volume_with_the_Fermi_level_at_the_conduction_band_Å3": {"HSE06": -9.2, "DD-r²SCAN": -8.5, "r²SCAN": -8.1}, "slopes_of_the_formation_energy": {"meV_per_%_of_biaxial_strain": {"(0 0 1), (0 1 0), (1 0 0)": {"HSE06": 92, "DD-r²SCAN": 88, "r²SCAN": 84}}, "meV_per_%_of_strain_under_uniaxial_stress": {"[1 1 0], [1 0 1], [0 1 -1]": {"HSE06": -38, "DD-r²SCAN": -41, "r²SCAN": -41}, "[1 -1 0], [1 0 -1], [0 1 1]": {"HSE06": 124, "DD-r²SCAN": 123, "r²SCAN": 119}}}}], "levels": [{"transition": "(+1/0)", "above_the_valence_band_eV": {"HSE06": 0.21, "DD-r²SCAN": 0.16, "r²SCAN": 0.04}, "growth_of_its_distance_from_the_valence_band_meV_per_GPa": {"HSE06": -15, "DD-r²SCAN": -13, "r²SCAN": -14}, "growth_of_its_distance_from_the_conduction_band_meV_per_GPa": {"HSE06": -3, "DD-r²SCAN": -4, "r²SCAN": -3}}, {"transition": "(0/-1)", "above_the_valence_band_eV": {"HSE06": 0.79, "DD-r²SCAN": 0.74, "r²SCAN": 0.51}, "growth_of_its_distance_from_the_valence_band_meV_per_GPa": {"HSE06": -21, "DD-r²SCAN": -27, "r²SCAN": -27}, "growth_of_its_distance_from_the_conduction_band_meV_per_GPa": {"HSE06": 4, "DD-r²SCAN": 10, "r²SCAN": 10}}], "agreement_of_the_methods": "Each of the defect's volumes and slopes has 3 methods. Of the 23 that aren't close to zero, they agree on every sign, and their range is a median 20% of the largest size. They agree on the order of the charges' volumes.", "series_in_HSE06": {"hydrostatic_pressure": {"volume_change_%": [-1.5, 0.0, 1.5], "pressure_GPa": [1.52, 0.0, -1.42], "band_gap_eV": [1.109, 1.136, 1.162], "charge_+1": {"change_in_formation_energy_meV": [-72, 0, 42], "the_same_at_the_conduction_band_meV": [-99, 0, 68], "mean_distance_from_Sb_to_its_3_nearest_Si_Å": [2.577, 2.581, 2.587], "mean_distance_from_an_empty_site_of_Si_to_its_neighbours_Å": [2.12, 2.177, 2.232]}, "charge_0": {"change_in_formation_energy_meV": [-91, 0, 67], "mean_distance_from_Sb_to_its_3_nearest_Si_Å": [2.566, 2.574, 2.583], "mean_distance_from_an_empty_site_of_Si_to_its_neighbours_Å": [2.069, 2.109, 2.152]}, "charge_-1": {"change_in_formation_energy_meV": [-118, 0, 104], "mean_distance_from_Sb_to_its_6_nearest_Si_Å": [2.793, 2.815, 2.837], "mean_distance_from_an_empty_site_of_Si_to_its_neighbours_less_any_that_has_left_its_site_Å": [2.247, 2.266, 2.287]}, "(+1/0)_above_the_valence_band_eV": [0.187, 0.206, 0.231], "(0/-1)_above_the_valence_band_eV": [0.759, 0.786, 0.823]}, "biaxial_strain_on_(0 0 1)_unless_another_is_named": {"strain_%": [-2.0, -1.0, 0.0, 1.0, 2.0], "stress_GPa": [-3.92, -1.9, 0.0, 1.8, 3.49], "volume_change_per_unit_strain": 1.26, "band_gap_eV": [0.89, 1.015, 1.136, 0.965, 0.799], "rise_of_the_valence_top_beyond_its_mean_slope_meV": [97, 46, 0, 86, 169], "what_spin–orbit_coupling_would_add_to_that_rise_meV": [0, 0, 0, -14, -16], "charge_+1": {"plane": ["(0 0 1)", "(0 0 1)", null, "(0 1 0)", "(0 1 0)"], "change_in_formation_energy_meV": [-528, -218, 0, 42, 54], "the_same_at_the_conduction_band_meV": [-774, -339, 0, -129, -283], "mean_distance_from_Sb_to_its_3_nearest_Si_Å": [2.601, 2.6, 2.581, 2.59, 2.6], "mean_distance_from_an_empty_site_of_Si_to_its_neighbours_Å": [2.052, 2.091, 2.177, 2.21, 2.247]}, "charge_0": {"plane": ["(1 0 0)", "(1 0 0)", null, "(0 0 1)", "(0 0 1)"], "change_in_formation_energy_meV": [-503, -226, 0, -16, -61], "mean_distance_from_Sb_to_its_3_nearest_Si_Å": [2.569, 2.571, 2.574, 2.583, 2.593], "mean_distance_from_an_empty_site_of_Si_to_its_neighbours_Å": [2.044, 2.076, 2.109, 2.143, 2.179]}, "charge_-1": {"change_in_formation_energy_meV": [-350, -155, 0, -8, -43], "mean_distance_from_Sb_to_its_6_nearest_Si_Å": [2.78, 2.797, 2.815, 2.834, 2.853], "mean_distance_from_an_empty_site_of_Si_to_its_neighbours_less_any_that_has_left_its_site_Å": [2.232, 2.25, 2.266, 2.283, 2.299]}, "(+1/0)_above_the_valence_band_eV": [0.231, 0.198, 0.206, 0.148, 0.091], "(0/-1)_above_the_valence_band_eV": [0.938, 0.856, 0.786, 0.794, 0.804], "notes": ["At -2% and +2%, (0/-1) lies in the conduction band, so the charge -1 isn't stable in the gap there, though the supercell holds it."]}, "uniaxial_stress_along_[1 1 0]_unless_another_is_named": {"strain_%": [-1.0, 0.0, 1.0], "stress_GPa": [-1.76, 0.0, 1.7], "volume_change_per_unit_strain": 0.59, "band_gap_eV": [1.027, 1.136, 1.048], "rise_of_the_valence_top_beyond_its_mean_slope_meV": [74, 0, 40], "what_spin–orbit_coupling_would_add_to_that_rise_meV": [-13, 0, -5], "charge_+1": {"direction": ["[1 1 0]", null, "[1 0 -1]"], "change_in_formation_energy_meV": [-88, 0, -5], "the_same_at_the_conduction_band_meV": [-197, 0, -93], "mean_distance_from_Sb_to_its_3_nearest_Si_Å": [2.575, 2.581, 2.581], "mean_distance_from_an_empty_site_of_Si_to_its_neighbours_Å": [2.163, 2.177, 2.19]}, "charge_0": {"direction": ["[0 1 1]", null, "[1 1 0]"], "change_in_formation_energy_meV": [-195, 0, -18], "mean_distance_from_Sb_to_its_3_nearest_Si_Å": [2.569, 2.574, 2.576], "mean_distance_from_an_empty_site_of_Si_to_its_neighbours_Å": [2.097, 2.109, 2.123]}, "charge_-1": {"direction": ["[1 -1 0]", null, "[1 1 0]"], "change_in_formation_energy_meV": [-211, 0, -81], "mean_distance_from_Sb_to_its_6_nearest_Si_Å": [2.806, 2.815, 2.823], "mean_distance_from_an_empty_site_of_Si_to_its_neighbours_less_any_that_has_left_its_site_Å": [2.263, 2.266, 2.279]}, "(+1/0)_above_the_valence_band_eV": [0.099, 0.206, 0.194], "(0/-1)_above_the_valence_band_eV": [0.77, 0.786, 0.722]}}, "run_times": ["r²SCAN relaxation and search for lower states of the perfect supercell, in the DFT code (256 atoms): 158 s on 16 vCPUs (AMD EPYC).", "r²SCAN relaxation, in the DFT code, 12 runs (255 atoms): 130 to 793 s each on 8 vCPUs (AMD EPYC, Intel Xeon).", "HSE06 relaxation and search for lower states of the perfect supercell, in the DFT code (256 atoms): 30 s on one H200.", "HSE06 relaxation, in the DFT code, 6 runs (255 atoms): 14 to 24 s each on one H100.", "HSE06 relaxation and search for lower states, in the DFT code, 4 runs (255 atoms): 40 to 61 s each on one H100.", "HSE06 relaxations and searches for lower states under strain of the perfect supercell, in the DFT code, 3 runs (256 atoms): 59 to 105 s each on one H100.", "HSE06 relaxations and searches for lower states under strain of the perfect supercell, in the DFT code, 5 runs (256 atoms): 56 to 110 s each on one H200.", "HSE06 relaxations and searches for lower states under strain, in the DFT code, 4 runs (255 atoms): 277 to 387 s each on one H100.", "DD-r²SCAN relaxation and search for lower states of the perfect supercell, in the DFT code (256 atoms): 47 s on one H200.", "DD-r²SCAN relaxation and search for lower states, in the DFT code, 3 runs (255 atoms): 52 to 75 s each on one H100.", "r²SCAN relaxation and search for lower states, in the DFT code, 3 runs (255 atoms): 357 to 929 s each on 16 vCPUs (Intel Xeon)."]}